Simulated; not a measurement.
{"property": "local vibrational modes of a defect", "host": "fluorite CaF₂", "formula": "CaF2", "defect": "La on a site of Ca paired with an interstitial H", "symbol": "La_Ca–H_i", "charge": "0", "space_group_of_the_host": "Fm-3m", "series": ["Local modes of an interstitial H paired with another defect, in fluorite CaF₂", "Local modes of La_Ca–H_i in fluorite CaF₂, by charge", "Local modes of La_Ca–H_i(0) across hosts"], "method": "Every value is calculated by DFT, and not measured, in the plane-wave PAW program VASP 6.6.1, and is in the meta-GGA r²SCAN unless it's under another method's name. The cell has 72 sites, on the lattice of r²SCAN in our DFT code, with one mean-value k-point, a cutoff of 500 eV and the PAW files Ca_sv_GW, F_GW_new, H_GW and La_GW. Each run began with a rough one in PBEsol. The form and spin that it starts from were the lowest at this charge in HSE06, in a search of many sites, shapes and spins in our DFT code, on an earlier build, in which this charge is stable for some Fermi levels. That leaves out states whose carrier spreads into the host's bands. Such a search misses a lower form in about 4% of cases. r²SCAN relaxed that start, and moved the light atom (H#1) by ±0.02 Å along three axes. The other force constants began as the perfect supercell's in r²SCAN, with guessed springs for new bonds. Those that a local mode needs were then calculated, by further moves along it, until at least 95% of it lay along calculated moves. That analysis is by our own code. To compare methods, the screened hybrid HSE06 and the GGAs PBEsol and RPBE were each set to relax the defect in that cell, and to move it there along the highest of those modes, up to three (only the highest of a degenerate set), allowing for a small change in their shape. All keep that one lattice. Each method's own would change its values. There is no dispersion term, spin–orbit coupling, temperature or zero-point expansion of the lattice.", "lab_check": "For modes of H, r²SCAN passed a check against 43 measured lines, mostly stretches, in Si, Ge, III–V and II–VI compounds and oxides. Taking the anharmonic fundamental where one is given, it was 3.3% off on average and 12% at worst, and its changes between defects in one host were 15% off, with the right sign in all 61 that were over 3%. Ten of those stretches have only a harmonic value, which was 5% too high on average. With the same anharmonic shifts, HSE06 was about 4% off (mostly too high), PBEsol 6% (mostly too low) and RPBE 3%. Over both H and heavier atoms, 45 isotope shifts were 4.6% off. Most of the measured lines were read in abstracts, reviews and tables, and no mode in a gap of the host's bands was among them.", "known_error": "In 95 defects in oxides, nitrides and other crystals with wide gaps, a cell of about twice this size changed local modes by 0.5% on average and 2.6% at most, but for one that relaxed otherwise. A 2×2×2 k-mesh changed those of about 120 defects by 0.2% on average and 3% at most. Harder PAW files at 950 eV changed 115 defects' modes by 0.5% on average and 7% at most. Moving every atom changed three defects' by at most 0.2%. A mode near a band's edge can count as local in one cell and not in another, and one can be missed if it's weakly localised, above all in a gap, or if it lies mostly on a displaced neighbour. Under 1,000 cm⁻¹ HSE06's values, which come from its forces, are now and then rough. ", "definitions": "A local mode here lies outside the perfect crystal's phonon bands (over 1% above their top, or in a gap and 2.5% clear of them), and has at least 30% of its kinetic energy on the light atoms and their neighbours. The defect's other atoms may have modes of their own, which are given apart, and only where they were calculated and lie over 2% above the bands. The point group is that of the atoms within about 3 Å of the defect, to 0.05 Å. Modes that it makes degenerate are given as one, at their mean, since the cell's shape and its k-points can split them, and can lower the point group too. Wavenumbers are harmonic unless they're called anharmonic, and are for each element's commonest isotope. Whether a mode shows in infrared absorption or Raman scattering isn't calculated. A light atom's force constants and own wavenumbers are with every other atom held, along its three principal axes, and aren't lines of a spectrum. Its quartiles are those of the wavenumbers among which its kinetic energy along that axis is shared once all atoms move. Inside the host's bands these are rough, since they rest mostly on the perfect crystal's force constants, and are no sharp lines. A small v is a vacancy.", "notes": ["In its shape's description a list of an atom's neighbours stops at twelve, so more can lie within its range of lengths."], "structure_in_r²SCAN": {"shape": "One La lies on an 8-fold site of Ca, with 1 H at 2.30 Å and 8 F at 2.41 to 2.47 Å. One H lies between the sites, with 1 La at 2.30 Å, 8 F at 2.41 to 2.61 Å and 3 Ca at 2.66 to 2.69 Å. Those two atoms are 2.30 Å apart.", "point_group": "C4v", "atoms_Å": {"H#1": "0.000 0.000 0.000", "La#2": "0.003 2.297 0.000", "F#3": "-1.506 1.156 1.488", "F#4": "1.509 1.153 1.493", "F#5": "-1.499 1.161 -1.500", "F#6": "1.501 1.154 -1.502", "F#7": "1.411 -1.670 -1.398", "F#8": "-1.413 -1.669 1.406", "F#9": "-1.413 -1.669 -1.412", "F#10": "1.410 -1.685 1.404", "Ca#11": "0.016 -0.298 2.645", "Ca#12": "-0.001 -0.281 -2.652", "Ca#13": "-2.671 -0.287 -0.002"}, "largest_force_left_eV/Å": 0.009}, "electrons_in_r²SCAN": {"net_spin_μB": 0, "least_gap_within_one_spin_at_the_k_point_eV": 4.23, "energies_of_other_net_spins_above_it_unrelaxed_eV": {"2 μB": 5.23}}, "top_of_the_host's_phonon_bands_in_r²SCAN": "440 cm⁻¹, from the force constants of a perfect cell of 120 sites. Those lack the long-range field of the longest longitudinal optical waves, which may lie higher, or in a gap. Without that field a gap among the optical bands can also close, and a mode in it then isn't listed.", "local_modes": [{"r²SCAN_wavenumber_cm⁻¹": 1102, "degeneracy": 1, "lies": "151% above the host's phonon bands", "motion": "It mainly stretches La#2–H#1.", "shares_of_its_kinetic_energy": {"H#1": 0.97}, "moves_for_a_longest_of_1": {"H#1": "0.01 -1.00 -0.04"}, "changes_of_bonds_with_those_moves": {"H#1–La#2": 1.0, "H#1–F#3": 0.52, "H#1–F#4": 0.5, "H#1–F#6": 0.45, "H#1–F#5": 0.47, "H#1–F#7": -0.68, "H#1–F#8": -0.63, "H#1–F#9": -0.67, "H#1–F#10": -0.64, "H#1–Ca#12": -0.14}, "direction_of_H#1's_move": "2° from a ⟨100⟩ direction", "isotopes_in_r²SCAN": [{"change": "D in place of H at H#1", "wavenumber_cm⁻¹": 790, "shift_cm⁻¹": -311.9, "ratio_of_H's_to_D's": 1.395}], "by_method_cm⁻¹": {"r²SCAN": 1102, "HSE06": 1097, "PBEsol": 1057, "RPBE": 1096}, "methods'_range_as_%_of_their_mean": 4.1}, {"r²SCAN_wavenumber_cm⁻¹": 968, "degeneracy": 2, "split_in_this_cell_into_cm⁻¹": [973, 964], "lies": "120% above the host's phonon bands", "shares_of_its_kinetic_energy": {"H#1": 0.95}, "isotopes_in_r²SCAN": [{"change": "D in place of H at H#1", "wavenumber_cm⁻¹": 703, "shift_cm⁻¹": -265.9, "ratio_of_H's_to_D's": 1.378}], "by_method_cm⁻¹": {"r²SCAN": 973, "HSE06": 964, "PBEsol": 915, "RPBE": 946}, "methods'_range_as_%_of_their_mean": 6.0}], "light_atoms_in_r²SCAN": [{"atom": "H#1", "neighbours_Å": {"La#2": 2.297, "F#3": 2.412, "F#4": 2.416, "F#6": 2.417, "F#5": 2.417, "F#7": 2.595, "F#8": 2.6, "F#9": 2.603, "F#10": 2.608, "Ca#11": 2.662, "Ca#12": 2.667, "Ca#13": 2.686}, "principal_axes": [{"axis": "0.01 -1.00 -0.04", "force_constant_eV/Å²": 4.4, "own_wavenumber_cm⁻¹": 1089, "quartiles_cm⁻¹": [1100, 1100, 1100]}, {"axis": "-0.38 -0.04 0.92", "force_constant_eV/Å²": 3.36, "own_wavenumber_cm⁻¹": 951, "quartiles_cm⁻¹": [970, 970, 970]}, {"axis": "0.92 0.00 0.38", "force_constant_eV/Å²": 3.3, "own_wavenumber_cm⁻¹": 943, "quartiles_cm⁻¹": [960, 960, 960]}], "harmonic_zero_point_energy_saved_by_D_meV": 53}], "bonds_by_method_Å": {"H#1–La#2": {"r²SCAN": 2.297, "HSE06": 2.301, "PBEsol": 2.321, "RPBE": 2.295}}, "host_crystal": {"primitive_cell_Å": ["2.7193 -2.7193 0.0000", "-2.7193 0.0000 -2.7193", "2.7193 2.7193 0.0000"], "supercell_matrices": {"72 sites": [[-2, -3, 0], [-2, -3, -3], [2, -1, 1]]}}, "run_times": ["r²SCAN relaxation, force constants and local modes, in VASP, in the small cell (73 atoms): 2,185 s on 16 vCPUs (AMD EPYC).", "HSE06 relaxation and displacements, in VASP, in the small cell (73 atoms): 7,129 s on 32 vCPUs (Intel Xeon).", "PBEsol relaxation and displacements, in VASP, in the small cell (73 atoms): 632 s on 16 vCPUs (AMD EPYC).", "RPBE relaxation and displacements, in VASP, in the small cell (73 atoms): 397 s on 16 vCPUs (AMD EPYC).", "r²SCAN single point at another spin, in VASP, in the small cell (73 atoms): 312 s on 16 vCPUs (AMD EPYC)."]}